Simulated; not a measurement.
{"property": "segregation of a dopant, solute or vacancy to a planar fault", "host": "InN", "host_structure": "wurtzite", "fault": "inversion domain boundary of the type IDB* on (1 0 -1 0)", "guest": "Fe on a site of In, neutral", "series": ["Guests on sites of In at the inversion domain boundary of the type IDB* on (1 0 -1 0) in wurtzite InN"], "definition": "A segregation energy is that of the cell with the guest at a site, less that with it at the reference, 8.2 Å from the fault's middle. A negative one means that the fault binds the guest. The two elements change places across the boundary, and one side is shifted by c/2, so that as built no like atoms bond. The record is for this charge alone, which needn't be the stable one.", "method": "r²SCAN, with plane waves and PAW, in a fixed periodic cell of 288 sites, in which the faults lie 18 Å apart and the guest 10.6 Å from its images. The learned potential PET-MAD, which knows no charge, relaxed 24 starts, with the guest or its neighbours pushed off each site. r²SCAN relaxed every atom, from each ideal site, shaken and without symmetry. The plane waves faded out smoothly about a cutoff of 510 eV, with Gaussian smearing of 0.01 eV, and energies are taken to zero width. The k-mesh was 2×2×1, shifted off Γ. The DFT code's search for lower electronic states ran on each final structure, and included magnetic ones. HSE06 and PBEsol repeated the main sites as single points on r²SCAN's structures, at 480 and 480 eV. The structures were scaled by 0.998 for PBEsol, which brings the pure host to that functional's own volume. There is no spin–orbit coupling, and no vibration or temperature. Neighbours are listed out to 2.64 Å, or to 1.22 times the nearest one's distance if that is more.", "known_errors": "No segregation energy has been checked against a measurement. Wider or longer cells moved ten guests' energies by 0.003 eV (3%) on average, and at most by 0.019. A search with about three times the starts, and harder shakes, changed one of 32 cases drawn at random by over 0.01 eV: an interstitial H, by 0.08. None of those guests had a lone pair.", "segregation_energy_on_the_site_nearest_the_fault's_middle_eV": {"r2SCAN": -0.057, "HSE06": -0.066, "PBEsol": -0.053}, "agreement": "The methods agree on the sign. They span 0.013, or 22% of their mean size.", "lowest_site_near_the_fault": {"height_ang": -2.07, "segregation_energy_eV": {"r2SCAN": -0.081, "HSE06": -0.078, "PBEsol": -0.085}}, "sites": [{"height_ang": -1.08, "segregation_energy_eV": {"r2SCAN": -0.057, "HSE06": -0.066, "PBEsol": -0.053}, "r2SCAN": {"without_the_guest": {"neighbours_ang": "2 N at 2.145, 1 N at 2.161, 1 N at 2.207", "bader_charge_e": 1.55}, "neighbours_ang": "3 N at 1.994, 1 N at 2.012", "move_off_the_site_ang": 0.07, "bader_charge_e": 1.53, "moment_muB": 3.9, "gap_on_a_mesh_that_misses_the_band_edges_eV": 1.17}}, {"height_ang": -2.07, "segregation_energy_eV": {"r2SCAN": -0.081, "HSE06": -0.078, "PBEsol": -0.085}, "r2SCAN": {"without_the_guest": {"neighbours_ang": "2 N at 2.141, 2 N at 2.167", "bader_charge_e": 1.56}, "neighbours_ang": "2 N at 1.984, 1 N at 1.995, 1 N at 2.009", "move_off_the_site_ang": 0.01, "bader_charge_e": 1.54, "moment_muB": 3.91, "gap_on_a_mesh_that_misses_the_band_edges_eV": 1.14}}, {"height_ang": -4.13, "segregation_energy_eV": {"r2SCAN": -0.007}, "r2SCAN": {"without_the_guest": {"neighbours_ang": "2 N at 2.159, 2 N at 2.167", "bader_charge_e": 1.55}, "neighbours_ang": "1 N at 1.991, 3 N at 2.003", "move_off_the_site_ang": 0.02, "bader_charge_e": 1.54, "moment_muB": 3.91, "gap_on_a_mesh_that_misses_the_band_edges_eV": 1.23}}, {"height_ang": -5.15, "segregation_energy_eV": {"r2SCAN": -0.002}, "r2SCAN": {"without_the_guest": {"neighbours_ang": "3 N at 2.161, 1 N at 2.171", "bader_charge_e": 1.55}, "neighbours_ang": "2 N at 1.999, 2 N at 2.002", "move_off_the_site_ang": 0.01, "bader_charge_e": 1.54, "moment_muB": 3.91, "gap_on_a_mesh_that_misses_the_band_edges_eV": 1.21}}, {"height_ang": -7.2, "segregation_energy_eV": {"r2SCAN": 0.0}, "r2SCAN": {"without_the_guest": {"neighbours_ang": "3 N at 2.162, 1 N at 2.170", "bader_charge_e": 1.55}, "neighbours_ang": "1 N at 1.994, 3 N at 2.003", "move_off_the_site_ang": 0.01, "bader_charge_e": 1.54, "moment_muB": 3.91, "gap_on_a_mesh_that_misses_the_band_edges_eV": 1.22}}, {"height_ang": -8.22, "role": "the reference", "stands_at_eV": 0.0, "r2SCAN": {"without_the_guest": {"neighbours_ang": "3 N at 2.161, 1 N at 2.171", "bader_charge_e": 1.55}, "neighbours_ang": "1 N at 1.995, 3 N at 2.003", "move_off_the_site_ang": 0.01, "bader_charge_e": 1.54, "moment_muB": 3.91, "gap_on_a_mesh_that_misses_the_band_edges_eV": 1.22}}], "relaxation_volume_at_the_reference_from_the_cell's_pressure_r2SCAN_ang3": -8.6, "clean_fault_r2SCAN": {"energy_mJ_per_m2": 209, "expansion_along_the_normal_ang": 0.058, "volume_for_each_site_ang3": 15.64}, "perfect_crystal_r2SCAN": {"space_group": "P6_3mc (186)", "unstrained_cell_to_which_the_indices_refer": {"a_ang": 3.548, "b_ang": 3.548, "c_ang": 5.722, "alpha": 90.0, "beta": 90.0, "gamma": 120.0}, "bulk_modulus_at_fixed_shape_and_sites_GPa": 140, "unstrained_gap_eV": 0.08}, "structures_r2SCAN": {"about": "The atoms are those nearest the guest, in Å from it, with z along the fault's normal.", "cell_ang": [[10.643, 0.0, 0.0], [0.0, 11.444, 0.0], [0.0, 0.0, 36.984]], "at_a_height_of_-1.08_ang": ["Fe 0.000 0.000 0.000", "N -1.641 0.665 -0.917", "N 1.641 0.665 -0.917", "N 0.000 0.123 1.991", "N 0.000 -2.011 -0.058", "In 0.000 -2.097 2.106", "In -1.770 -2.793 -0.997", "In 1.770 -2.793 -0.997", "In -1.744 2.849 -0.961", "In 1.744 2.849 -0.961", "In -1.748 0.030 -3.011", "In 1.749 0.030 -3.011", "In 3.518 0.068 -0.011", "In -3.518 0.068 -0.011", "N 0.000 3.609 0.001", "In -1.756 0.734 3.095", "In 1.757 0.734 3.095"], "at_the_reference": ["Fe 0.000 0.000 0.000", "N 0.000 -1.995 0.000", "N 0.000 0.648 -1.892", "N 1.647 0.646 0.940", "N -1.648 0.646 0.940", "In 1.755 -2.810 1.006", "In -1.755 -2.810 1.006", "In 0.000 -2.811 -2.023", "In 1.750 2.834 1.003", "In -1.751 2.834 1.003", "In 0.000 2.835 -2.018", "In 1.756 0.012 -3.023", "In -1.756 0.012 -3.023", "In 1.749 0.014 3.029", "In -1.750 0.014 3.029", "In 3.519 0.015 -0.002", "In -3.519 0.015 -0.002", "N 0.000 3.586 0.000"]}, "run_times": ["r²SCAN relaxation of the perfect crystal, in the DFT code (4 atoms): 14 s on 8 vCPUs (AMD EPYC).", "a search of a boundary's structures on the learned potential PET-MAD (48 atoms): 53 s on 16 vCPUs (AMD EPYC).", "r²SCAN relaxation of a fault, with single points of it and of the perfect crystal, in the DFT code (48 atoms): 321 s on 16 vCPUs (AMD EPYC).", "a search of a guest's sites and forms on the learned potential PET-MAD (288 atoms): 129 s on 16 vCPUs (Intel Xeon).", "r²SCAN runs of the wide cell without a guest, in the DFT code, 2 runs (288 atoms): 21 to 540 s each on 16 vCPUs (AMD EPYC, Intel Xeon).", "r²SCAN relaxation and single point of a guest at one site, in the DFT code, 2 runs (288 atoms): 66 to 68 s each on one H100.", "r²SCAN relaxation and single point of a guest at one site, in the DFT code, 4 runs (288 atoms): 2,198 to 6,457 s each on 16 vCPUs (AMD EPYC, Intel Xeon).", "HSE06 single points on r²SCAN's structures, in the DFT code (288 atoms): 285 s on one H100.", "PBEsol search for the perfect crystal's volume, in the DFT code (4 atoms): 5 s on 8 vCPUs (AMD EPYC).", "PBEsol single points on r²SCAN's structures, in the DFT code, 3 runs (288 atoms): 1,191 to 5,696 s each on 16 vCPUs (Intel Xeon)."]}